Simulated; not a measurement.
{"formula": "Ba3Ag2Zn9", "space_group": "Immm", "property": "plasma frequency and Fermi velocity", "method": {"name": "r²SCAN", "program": "The DFT code and BoltzTraP2 26.3.1", "known_error": "In our tests on 28 metals, its plasma frequencies missed the measured ones by 13% in the median and were mostly too high, most of all in the magnets Fe and FeSn, at 1.7 and 2.6 times the measured."}, "notes": ["BoltzTraP2 interpolated the bands from 2106 irreducible k-points. The sums over the Fermi surface are at 300 K, without spin–orbit coupling. The plasma frequency is Drude's, unscreened. All electrons are taken to have one mean free path λ, which isn't calculated. Correlations that make electrons heavier are left out."], "caution": "The crystal's structure or ground state is in some doubt; see the notes after the results.", "structure": {"cell": {"a": 4.544, "b": 11.173, "c": 12.842}, "sites": [["Ba", "2a", 0, 0, 0], ["Ba", "4i", 0, 0, 0.3039], ["Ag", "4h", 0, 0.2508, 0.5], ["Zn", "2d", 0.5, 0, 0.5], ["Zn", "8l", 0, 0.2922, 0.1037], ["Zn", "8l", 0, 0.301, 0.3025]], "relaxed_in": "r²SCAN", "starting_structure": "a guess, made by putting other elements into a known structure and scaling its cell"}, "values": {"plasma_frequency_eV": 3.71, "rms_fermi_velocity_1e5_m_per_s": 4.58, "resistivity_times_mean_free_path_1e-16_ohm_m2": 18.9, "lowest_plasma_frequency_eV": 2.94, "highest_plasma_frequency_eV": 4.23, "resistivity_times_mean_free_path_along_best_axis_1e-16_ohm_m2": 16.3, "resistivity_times_mean_free_path_along_worst_axis_1e-16_ohm_m2": 25.6}, "ground_state": {"method": "r²SCAN", "program": "dft", "energy_above_hull_meV_per_atom": 101, "magnetic_order": "none"}, "notes_on_the_results": {"notes": ["The plasma frequency is 4.23 eV along c, 3.84 along a and 2.94 along b, with a root mean square of 3.71. On their own k-mesh, these sums have 0.58 states per eV and atom at the Fermi level.", "The resistivity times λ is 16.3 × 10⁻¹⁶ Ω m² along c, 17.3 along a and 25.6 along b, with a harmonic mean of 18.9.", "The remaining notes are on the crystal's structure and ground state.", "The crystal's relaxation moved far from the starting structure."]}, "run_times": {"this_property": ["r²SCAN single point with band energies, 10 runs (14 atoms, 135 k-points): from 10 s (bands at 54 k-points) to 1.8 min (bands at 1,053 k-points) on 16 vCPUs, summing to 7.8 min.", "BoltzTraP2, band interpolation and Boltzmann transport, 5 runs (14 atoms, 8 bands): from 4 s (54 irreducible k-points) to 25 s (2,106 irreducible k-points) on 4 vCPUs (AMD EPYC), summing to 43 s.", "Together these used 2.1 vCPU-hours."]}}